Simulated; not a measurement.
{"material": "P-3m1 SnSe₂(0001) on Pm-3m KMgF₃(100)", "family": "junctions of semiconductors and insulators", "design": {"substrate": "KMgF3", "film": "SnSe2", "fit": 1}, "method": "One abrupt interface between two stoichiometric slabs in vacuum, at 0 K, with the film strained to the substrate. Indices are on the axes of each space group's standard setting. Each crystal was relaxed beforehand in r²SCAN+rVV10 in VASP. The learned potential PET-MAD ranked its faces and endings, and with D3 chose the arrangement, and but for magnetic metals and some other magnets set the film's thinning and inner displacements and each slab's far face, which DFT holds as they are. r²SCAN+rVV10 in our DFT code (PAW, 480 eV, dipole correction) relaxed up to 6 Å on each side of the interface, and the same atoms of each slab alone, for up to three pairs of endings. The values are those of the pair with the highest work of separation less the cost of its two cuts, which is the potential's less what the bare slabs gain in DFT. Band edges are those of the unstrained bulk crystals in HSE06, plus any spin–orbit shift from r²SCAN in VASP, lined up by the atoms' potentials in each slab's middle, and followed to the interface along any field there.", "check_against_measurements": {"summary": "The valence offsets were compared with published measurements on 103 pairs, whatever face was measured, and the conduction offsets on 40, many of them derived from measured gaps. They were 0.91 and 0.93 eV off (root mean square). Half of the valence offsets were within 0.38 eV, but 19 missed by over 1 eV, and the worst by 3.9 eV. Sorted afterwards, those with a face that is said to be made neutral by a partly filled plane, or with a warning of a field, did no better than predicting no change, and those with a gap of over 6 eV were about 1.2 eV off. The work and the dipole are unchecked. About a fifth of the library was added after this comparison: most of its magnets, ordered alloys and semimetals, every crystal of over 24 atoms, and those with Pr, Nd or a noble gas.", "properties": {"valence offset": {"bar": "missed, with a mean error in a change of 0.92 eV, against a bar of 0.35 and 1.76 for predicting no change", "least_change_taken_as_resolved": "0.95 eV"}, "conduction offset": {"bar": "missed, with a mean error in a change of 0.70 eV, against a bar of 0.35 and 1.42 for predicting no change", "least_change_taken_as_resolved": "0.95 eV"}}}, "warnings": ["Nothing tests how far the two crystals would react in time, or whether this interface could be grown. Other faces, endings or oxygen contents can give very different values."], "substrate": {"formula": "KMgF3", "space_group": "Pm-3m", "lattice_lengths_A": [3.95, 3.95, 3.95], "face": "(100)", "cells_in_the_ending": 1, "outer_planes_before_relaxing": "MgF₂, KF at 2.0 Å", "on_the_relaxed_bare_face": "each element's outermost atom lies at a depth of 0.0 Å for F, 0.1 Å for Mg and 2.0 Å for K", "hse06_gap_eV": 9.8, "r2scan_rvv10_gap_without_spin_orbit_coupling_eV": 8.41, "spin_orbit_coupling_included": false, "bare_ionisation_energy_eV": 9.33, "bare_electron_affinity_eV": -0.47}, "film": {"formula": "SnSe2", "space_group": "P-3m1", "lattice_lengths_A": [3.835, 3.835, 6.22], "face": "(0001)", "cells_in_the_ending": 1, "outer_planes_before_relaxing": "Se, Sn at 1.6 Å", "on_the_relaxed_bare_face": "each element's outermost atom lies at a depth of 0.0 Å for Se and 1.6 Å for Sn", "note": "The lattice lengths are the unstrained crystal's, and the bare levels the strained film's.", "hse06_gap_eV": 1.27, "r2scan_rvv10_gap_without_spin_orbit_coupling_eV": 0.89, "spin_orbit_coupling_included": true, "bare_ionisation_energy_eV": 6.48, "bare_electron_affinity_eV": 5.21}, "fit": "6 cells of SnSe₂(0001) on 5 of KMgF₃(100), with [11-20] along [010], in 78.0 Å² and 197 atoms; the film is strained by +3.0% and −0.9% in the plane and −0.7% along its normal", "values": {"valence_offset_eV": 2.91, "conduction_offset_eV": -5.62, "work_of_separation_J_per_m2": 0.25, "shortest_distance_across_A": 3.16, "interface_dipole_eV": 0.06, "alignment": "straddling (type I), with the lower conduction edge in SnSe₂ and the higher valence edge in SnSe₂"}, "standard_errors": {}, "definitions": {"valence_offset_eV": "The film's valence edge less the substrate's.", "conduction_offset_eV": "The film's conduction edge less the substrate's.", "work_of_separation_J_per_m2": "The energy to part the interface into two relaxed slabs, with the film still strained.", "shortest_distance_across_A": "The shortest distance between an atom of the substrate and one of the film.", "interface_dipole_eV": "How far joining raises the film's levels against the substrate's, from where a common vacuum level puts them."}, "search": ["the learned potential PET-MAD, with D3's dispersion, relaxed 32 placings of 2 pairs of endings, and has a work of separation of 0.28 J/m² for this one", "KMgF₃ ends, before relaxing and in one cell of its face, in MgF₂, KF at 2.0 Å", "SnSe₂ ends, before relaxing and in one cell of its face, in Se, Sn at 1.6 Å"], "other_endings": ["in the same DFT with KMgF₃ ending in KF, MgF₂ at 2.0 Å, which ranks 0.05 J/m² behind: valence offset +1.94 eV, conduction offset −6.59 eV, dipole +0.33 eV and work of separation 0.20 J/m², with a bare ionisation energy of 8.10 eV for KMgF₃ and Se–F nearest across (its joined cell's furthest atom, of K, moved 0.08 Å)"], "bonding": "shortest distance across 3.16 Å (Se–F, the film's atom first); contacts within 1.17 times their covalent radii and 0.7 Å of both atoms' shortest: none", "structure": {"cell_A": [[3.95, 0.0, 0.0], [0.0, 19.75, 0.0], [0.0, 0.0, 56.0]], "symbols": "K F Mg F F K F Mg F F K F Mg F F K F Mg F F K F Mg F F K F Mg F F K F Mg F F K F Mg F F K F Mg F F K F Mg F F K F Mg F F K F Mg F F K F Mg F F K F Mg F F K F Mg F F K F Mg F F K F Mg F F K F Mg F F K F Mg F F K F Mg F F K F Mg F F K F Mg F F K F Mg F F K F Mg F F K F Mg F F Se Sn Se Se Sn Se Se Sn Se Se Sn Se Se Sn Se Se Sn Se Se Sn Se Se Sn Se Se Sn Se Se Sn Se Se Sn Se Se Sn Se Se Sn Se Se Sn Se Se Sn Se Se Sn Se Se Sn Se Se Sn Se Se Sn Se Se Sn Se Se Sn Se Se Sn Se Se Sn Se Se Sn Se", "substrate_atoms": 125, "positions_from_the_learned_potential_A": [[3.95, 19.75, 6.84], [1.97, 1.98, 6.76], [1.97, 1.97, 8.74], [3.95, 1.97, 8.76], [1.97, 19.75, 8.76], [3.95, 19.75, 10.75], [1.97, 1.97, 10.73], [1.98, 1.98, 12.72], [0.0, 1.98, 12.72], [1.98, 0.0, 12.72], [0.0, 0.0, 14.7], [1.98, 1.98, 14.7], [1.98, 1.98, 16.67], [0.0, 1.98, 16.67], [1.98, 0.0, 16.67], [0.0, 0.0, 18.65], [1.98, 1.98, 18.65], [1.98, 1.98, 20.63], [0.0, 1.98, 20.62], [1.98, 0.0, 20.62], [0.01, 0.0, 22.68], [1.98, 1.99, 22.6], [1.98, 1.98, 24.55], [0.01, 1.97, 24.64], [2.0, 0.0, 24.58], [3.95, 3.95, 6.84], [1.97, 5.93, 6.76], [1.97, 5.92, 8.74], [3.95, 5.92, 8.76], [1.97, 3.95, 8.76], [3.95, 3.95, 10.75], [1.97, 5.92, 10.73], [1.98, 5.92, 12.72], [0.0, 5.92, 12.72], [1.98, 3.95, 12.72], [0.0, 3.95, 14.7], [1.98, 5.92, 14.7], [1.98, 5.92, 16.67], [0.0, 5.92, 16.67], [1.98, 3.95, 16.67], [0.0, 3.95, 18.65], [1.98, 5.92, 18.65], [1.97, 5.93, 20.64], [3.95, 5.92, 20.62], [1.97, 3.95, 20.62], [3.95, 3.97, 22.69], [1.96, 5.93, 22.61], [1.96, 5.94, 24.57], [3.93, 5.93, 24.63], [1.96, 3.96, 24.63], [3.95, 7.9, 6.84], [1.97, 9.88, 6.76], [1.97, 9.87, 8.74], [3.95, 9.87, 8.76], [1.97, 7.9, 8.76], [3.95, 7.9, 10.75], [1.97, 9.87, 10.73], [1.98, 9.88, 12.72], [0.0, 9.88, 12.72], [1.98, 7.9, 12.72], [0.0, 7.9, 14.7], [1.98, 9.88, 14.7], [1.98, 9.88, 16.67], [0.0, 9.88, 16.67], [1.98, 7.9, 16.67], [0.0, 7.9, 18.65], [1.98, 9.88, 18.65], [1.98, 9.88, 20.63], [0.01, 9.88, 20.61], [1.98, 7.9, 20.62], [0.01, 7.9, 22.68], [2.0, 9.88, 22.59], [2.01, 9.88, 24.54], [0.04, 9.88, 24.56], [1.99, 7.91, 24.62], [3.95, 11.85, 6.84], [1.97, 13.83, 6.76], [1.97, 13.82, 8.74], [3.95, 13.82, 8.76], [1.97, 11.85, 8.76], [3.95, 11.85, 10.75], [1.97, 13.82, 10.73], [1.98, 13.82, 12.72], [0.0, 13.82, 12.72], [1.98, 11.85, 12.72], [0.0, 11.85, 14.7], [1.98, 13.82, 14.7], [1.98, 13.82, 16.67], [0.0, 13.82, 16.67], [1.98, 11.85, 16.67], [0.0, 11.85, 18.65], [1.98, 13.82, 18.65], [1.97, 13.83, 20.64], [3.95, 13.83, 20.62], [1.98, 11.85, 20.62], [0.0, 11.86, 22.68], [1.96, 13.83, 22.61], [1.95, 13.82, 24.57], [3.92, 13.83, 24.61], [1.98, 11.85, 24.63], [3.95, 15.8, 6.84], [1.97, 17.77, 6.76], [1.97, 17.77, 8.74], [3.95, 17.77, 8.76], [1.97, 15.8, 8.76], [3.95, 15.8, 10.75], [1.97, 17.77, 10.73], [1.98, 17.77, 12.72], [0.0, 17.77, 12.72], [1.98, 15.8, 12.72], [0.0, 15.8, 14.7], [1.98, 17.77, 14.7], [1.98, 17.77, 16.67], [0.0, 17.77, 16.67], [1.98, 15.8, 16.67], [0.0, 15.8, 18.65], [1.98, 17.77, 18.65], [1.98, 17.77, 20.63], [0.0, 17.78, 20.62], [1.97, 15.8, 20.62], [3.94, 15.79, 22.68], [1.98, 17.76, 22.6], [1.99, 17.77, 24.54], [0.02, 17.79, 24.62], [1.96, 15.8, 24.63], [1.2, 4.48, 49.24], [3.17, 5.58, 47.68], [3.17, 3.39, 46.12], [1.19, 4.49, 43.12], [3.17, 5.59, 41.55], [3.17, 3.4, 39.99], [1.19, 4.49, 36.94], [3.17, 5.59, 35.38], [3.17, 3.4, 33.81], [1.19, 4.49, 30.85], [3.17, 5.55, 29.27], [3.18, 3.35, 27.75], [3.17, 1.19, 49.24], [1.2, 2.29, 47.68], [1.2, 0.1, 46.12], [3.17, 1.2, 43.12], [1.19, 2.3, 41.55], [1.19, 0.11, 39.99], [3.17, 1.2, 36.94], [1.19, 2.3, 35.38], [1.19, 0.11, 33.81], [3.18, 1.18, 30.88], [1.21, 2.28, 29.33], [1.19, 0.1, 27.76], [1.2, 17.65, 49.24], [3.17, 18.75, 47.68], [3.17, 16.56, 46.12], [1.19, 17.65, 43.12], [3.17, 18.76, 41.55], [3.17, 16.56, 39.99], [1.19, 17.65, 36.94], [3.17, 18.76, 35.38], [3.17, 16.56, 33.81], [1.19, 17.63, 30.85], [3.16, 18.75, 29.32], [3.16, 16.6, 27.71], [3.17, 14.36, 49.24], [1.2, 15.46, 47.68], [1.2, 13.27, 46.12], [3.17, 14.36, 43.12], [1.19, 15.46, 41.55], [1.19, 13.27, 39.99], [3.17, 14.36, 36.94], [1.19, 15.46, 35.38], [1.19, 13.27, 33.81], [3.2, 14.34, 30.77], [1.22, 15.48, 29.25], [1.24, 13.32, 27.64], [1.2, 11.07, 49.24], [3.17, 12.17, 47.68], [3.17, 9.98, 46.12], [1.19, 11.07, 43.12], [3.17, 12.17, 41.55], [3.17, 9.98, 39.99], [1.19, 11.07, 36.94], [3.17, 12.17, 35.38], [3.17, 9.98, 33.81], [1.16, 11.07, 30.72], [3.15, 12.17, 29.18], [3.12, 9.97, 27.64], [3.17, 7.78, 49.24], [1.2, 8.88, 47.68], [1.2, 6.68, 46.12], [3.17, 7.78, 43.12], [1.19, 8.88, 41.55], [1.19, 6.69, 39.99], [3.17, 7.78, 36.94], [1.19, 8.88, 35.38], [1.19, 6.69, 33.81], [3.2, 7.79, 30.77], [1.21, 8.86, 29.2], [1.22, 6.63, 27.7]], "relaxed_positions_A": [[3.95, 19.75, 6.84], [1.97, 1.98, 6.76], [1.97, 1.97, 8.74], [3.95, 1.97, 8.76], [1.97, 19.75, 8.76], [3.95, 19.75, 10.75], [1.97, 1.97, 10.73], [1.98, 1.98, 12.72], [0.0, 1.98, 12.72], [1.98, 0.0, 12.72], [0.0, 0.0, 14.7], [1.98, 1.98, 14.7], [1.98, 1.98, 16.67], [0.0, 1.98, 16.67], [1.98, 0.0, 16.67], [0.0, 0.0, 18.65], [1.98, 1.98, 18.65], [1.98, 1.98, 20.63], [0.0, 1.98, 20.64], [1.98, 0.0, 20.64], [0.01, -0.0, 22.66], [1.98, 1.99, 22.61], [1.98, 1.98, 24.55], [0.01, 1.97, 24.68], [2.0, -0.0, 24.61], [3.95, 3.95, 6.84], [1.97, 5.93, 6.76], [1.97, 5.92, 8.74], [3.95, 5.92, 8.76], [1.97, 3.95, 8.76], [3.95, 3.95, 10.75], [1.97, 5.92, 10.73], [1.98, 5.92, 12.72], [0.0, 5.92, 12.72], [1.98, 3.95, 12.72], [0.0, 3.95, 14.7], [1.98, 5.92, 14.7], [1.98, 5.92, 16.67], [0.0, 5.92, 16.67], [1.98, 3.95, 16.67], [0.0, 3.95, 18.65], [1.98, 5.92, 18.65], [1.97, 5.93, 20.63], [3.95, 5.92, 20.64], [1.97, 3.95, 20.64], [3.95, 3.96, 22.67], [1.97, 5.93, 22.62], [1.96, 5.93, 24.57], [3.93, 5.92, 24.66], [1.96, 3.95, 24.66], [3.95, 7.9, 6.84], [1.97, 9.88, 6.76], [1.97, 9.87, 8.74], [3.95, 9.87, 8.76], [1.97, 7.9, 8.76], [3.95, 7.9, 10.75], [1.97, 9.87, 10.73], [1.98, 9.88, 12.72], [0.0, 9.88, 12.72], [1.98, 7.9, 12.72], [0.0, 7.9, 14.7], [1.98, 9.88, 14.7], [1.98, 9.88, 16.67], [0.0, 9.88, 16.67], [1.98, 7.9, 16.67], [0.0, 7.9, 18.65], [1.98, 9.88, 18.65], [1.98, 9.88, 20.62], [0.0, 9.88, 20.63], [1.98, 7.9, 20.64], [0.0, 7.9, 22.66], [1.99, 9.88, 22.6], [2.0, 9.88, 24.54], [0.03, 9.88, 24.59], [1.99, 7.91, 24.66], [3.95, 11.85, 6.84], [1.97, 13.83, 6.76], [1.97, 13.82, 8.74], [3.95, 13.82, 8.76], [1.97, 11.85, 8.76], [3.95, 11.85, 10.75], [1.97, 13.82, 10.73], [1.98, 13.82, 12.72], [0.0, 13.82, 12.72], [1.98, 11.85, 12.72], [0.0, 11.85, 14.7], [1.98, 13.82, 14.7], [1.98, 13.82, 16.67], [0.0, 13.82, 16.67], [1.98, 11.85, 16.67], [0.0, 11.85, 18.65], [1.98, 13.82, 18.65], [1.97, 13.82, 20.63], [3.95, 13.83, 20.64], [1.98, 11.85, 20.63], [0.0, 11.85, 22.66], [1.96, 13.82, 22.62], [1.96, 13.82, 24.57], [3.93, 13.83, 24.65], [1.98, 11.84, 24.66], [3.95, 15.8, 6.84], [1.97, 17.77, 6.76], [1.97, 17.77, 8.74], [3.95, 17.77, 8.76], [1.97, 15.8, 8.76], [3.95, 15.8, 10.75], [1.97, 17.77, 10.73], [1.98, 17.77, 12.72], [0.0, 17.77, 12.72], [1.98, 15.8, 12.72], [0.0, 15.8, 14.7], [1.98, 17.77, 14.7], [1.98, 17.77, 16.67], [0.0, 17.77, 16.67], [1.98, 15.8, 16.67], [0.0, 15.8, 18.65], [1.98, 17.77, 18.65], [1.98, 17.77, 20.62], [0.0, 17.78, 20.64], [1.97, 15.8, 20.64], [3.95, 15.79, 22.67], [1.98, 17.76, 22.61], [1.99, 17.77, 24.55], [0.01, 17.79, 24.66], [1.96, 15.8, 24.67], [1.2, 4.48, 49.24], [3.17, 5.58, 47.69], [3.17, 3.39, 46.13], [1.19, 4.49, 43.12], [3.17, 5.59, 41.56], [3.17, 3.4, 40.0], [1.19, 4.49, 36.95], [3.17, 5.59, 35.39], [3.17, 3.4, 33.82], [1.19, 4.49, 30.83], [3.17, 5.56, 29.25], [3.18, 3.35, 27.71], [3.17, 1.19, 49.24], [1.2, 2.29, 47.69], [1.2, 0.1, 46.13], [3.17, 1.2, 43.12], [1.19, 2.3, 41.56], [1.19, 0.11, 40.0], [3.17, 1.2, 36.95], [1.19, 2.3, 35.39], [1.19, 0.11, 33.82], [3.17, 1.19, 30.85], [1.2, 2.28, 29.28], [1.18, 0.09, 27.71], [1.2, 17.65, 49.24], [3.17, 18.75, 47.69], [3.17, 16.56, 46.13], [1.19, 17.65, 43.12], [3.17, 18.76, 41.56], [3.17, 16.56, 40.0], [1.19, 17.65, 36.95], [3.17, 18.76, 35.39], [3.17, 16.56, 33.82], [1.19, 17.64, 30.82], [3.16, 18.75, 29.26], [3.16, 16.58, 27.67], [3.17, 14.36, 49.24], [1.2, 15.46, 47.69], [1.2, 13.27, 46.13], [3.17, 14.36, 43.12], [1.19, 15.46, 41.56], [1.19, 13.27, 40.0], [3.17, 14.36, 36.95], [1.19, 15.46, 35.39], [1.19, 13.27, 33.82], [3.19, 14.35, 30.76], [1.21, 15.47, 29.21], [1.22, 13.29, 27.62], [1.2, 11.07, 49.24], [3.17, 12.17, 47.69], [3.17, 9.98, 46.13], [1.19, 11.07, 43.12], [3.17, 12.17, 41.56], [3.17, 9.98, 40.0], [1.19, 11.07, 36.95], [3.17, 12.17, 35.39], [3.17, 9.98, 33.82], [1.17, 11.08, 30.73], [3.15, 12.17, 29.17], [3.13, 9.95, 27.63], [3.17, 7.78, 49.24], [1.2, 8.88, 47.69], [1.2, 6.68, 46.13], [3.17, 7.78, 43.12], [1.19, 8.88, 41.56], [1.19, 6.69, 40.0], [3.17, 7.78, 36.95], [1.19, 8.88, 35.39], [1.19, 6.69, 33.82], [3.19, 7.79, 30.77], [1.2, 8.86, 29.2], [1.21, 6.63, 27.68]], "largest_force_eV_per_A": 0.048}, "run_times": ["structure search with the learned potential PET-MAD and D3 (197 atoms): 502 s on 16 vCPUs (AMD EPYC).", "r²SCAN+rVV10 potentials and edges of a bulk crystal in our DFT code, 2 runs (3 to 5 atoms): 4 to 5 s each on 16 vCPUs (AMD EPYC, Intel Xeon).", "HSE06 band edges of a bulk crystal in our DFT code, 2 runs (3 to 5 atoms): 6 to 8 s each on 16 vCPUs (AMD EPYC, Intel Xeon).", "r²SCAN+rVV10 relaxation of a slab in our DFT code, 5 runs (72 to 197 atoms): 85 to 4,060 s each on 16 vCPUs (AMD EPYC, Intel Xeon).", "r²SCAN+rVV10 single point of a slab in our DFT code, 5 runs (72 to 197 atoms): 71 to 569 s each on 16 vCPUs (AMD EPYC, Intel Xeon)."]}